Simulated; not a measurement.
{"film": "amorphous InGaZnO₄ (cooled at 3 K/ps)", "defect": "one F in place of an O", "series": "F atoms in place of O in amorphous InGaZnO₄ (cooled at 3 K/ps), from site to site", "method": "Plane-wave PAW DFT in our DFT code, at the one k-point (¼, ¼, ¼) and at the film's own fixed lattice. r²SCAN found the structures, with the middle of a smooth cutoff at 330 eV in the searches and then at 540 eV. HSE06, DD-PBE0 and HISS are single points at those structures, at 510 eV. DD-PBE0 has 1/ε∞ = 0.275 of exact exchange, by the film's calculated ε∞, and HISS is a double range-separated hybrid. An even number of electrons was relaxed without spin, and then tested for a lower magnetic state in r²SCAN, but not in the hybrids. \"HSE06, relaxed\" is no single point, but has each structure converged again in HSE06. At each charge DFT relaxed starting structures about the site. Where a first round of those gave a form of the wanted sort, with an even number of electrons, a learned potential proposed more. The lowest form of that sort was taken, which needn't be the lowest in the cell. Where hops were searched, it then settled, step by step, into any lower minimum that it reaches with its charge kept, either over less than 0.2 eV or, if that minimum is no hop away, by a way no higher than its lowest hop. The film wasn't annealed about it. At +1 it's the ion F⁻ at the chosen O's site, or within 2.5 Å of it. At −1, r²SCAN searched for a form that traps two further electrons on metals, of which one lies within 4.2 Å of that site or of the ion. Where there is none, or the level (+1/−1) lies over the conduction edge, it's a shallow donor as far as this search shows, and any such trap is at most metastable. Its starts had the ion at or beside its site, so that form and level are for an ion that has had no time to diffuse away. Parting into a neutral vacancy and a distant ion is often lower, and is estimated apart, where both were calculated. That adds the vacancy's formation energy to that of the added ion that is its cell's lowest in r²SCAN, with no interaction or barrier. Charge 0 wasn't searched, since all three traps of one electron that we tested gave it to the band in a larger cell. A hop moves the defect by over 1.5 Å, or changes which anions are bonded to each other. It keeps its charge all the way, and in r²SCAN has a barrier back of at least 0.15 eV. Ways on which the charge leaves for a band weren't aimed at, and don't count. A move of under 2.5 Å counts only if the ion both loses a metal and gains one. Changing places with an O was hardly searched. A hop may only cross the void that it's in, and leaving that can take several times as much, so the lowest doesn't show how mobile it is. Its hops were aimed at places between the film's atoms. Most leave its own site vacant, though an O may move in. Those by way of a second vacancy, which may be far lower, weren't searched. A hop's barrier is r²SCAN's highest saddle over the start, with no zero-point energy or correction for images. Where it has several, those within 0.1 eV of that one were tested too, and some lower ones, as where its prefactor is large. Its rate adds the waiting time over any of them that lengthens the wait by a quarter or more in some method. An untested one may still be the slowest. A rate is along that one way, and counts no time in any minimum but the start. A hop's end may fall further. A single hop may be undone, so these aren't the activation energies of diffusion. Climbing-image nudged elastic bands (NEBs) ran towards the likeliest neighbouring minima. A saddle was sought at each hump, and any that converged was relaxed down both sides, until saddles, or NEBs with no hump, joined the two ends, or a few rounds had run. The lowest hops found are given, with each sort of end in turn. Rates are from harmonic transition-state theory with quantum modes and no thermal expansion, times Skodje and Truhlar's tunnelling factor for a parabolic barrier. A prefactor is one saddle's rate divided by exp(−barrier/kT), so it includes the zero-point energy, which the barrier leaves out. Every method's rate has r²SCAN's prefactor, in which any other mode within 15 cm⁻¹ of zero counts as 15. The modes are the whole cell's, at the lower cutoff. Structures and charges are r²SCAN's. A way that was still unjoined after a few rounds of NEBs was dropped, unless those put it under every joined hop, in which case more were run. In, Ga and Zn count as bonded to O, F or N within 2.65, 2.35 and 2.5 Å, and to Cl within 0.35 more. Two anions are bonded within 2.1 Å, or 2.3 with Cl. A metal's count of O leaves out an added O₂. Its bond to O is broken or made if it passes that length by 0.15 Å on both sides.", "film's_making": "The film is modelled by 8 cubic, periodic and stoichiometric cells of 168 atoms, with no surface and no hydrogen of their own. A learned potential cooled each from a melt, at 3 K/ps from 1,900 to 700 K, at no pressure. r²SCAN relaxed the cells to zero pressure, though a cube keeps a shear stress of about 1 GPa, and aged them: it put a vacancy (neutral, and +2) or a proton at each O, or a hydride beside each metal atom, relaxed, undid that and relaxed again, and kept any form that was over 0.04 eV lower with no O–O or metal–metal bond. A wider search can still find lower ones. A sputtered or ALD film isn't made so, and its structure may differ.", "known_errors": "At 14 sites of seven such defects in two compositions, r²SCAN's search was repeated with about twice the starts and paths. Two, of F and Cl in an O's place, found lower starts and hadn't ended. Of the others' 14 lowest barriers, eight stayed within 0.05 eV, and six fell, by 3 to 23%, so a lower hop is often missed. Converged again in cells four times as large, in r²SCAN at the lower cutoff, 13 barriers moved by 0.06 eV (root mean square; 4% of their mean), and one of them by about 20%. Another, which moves 26 atoms, didn't converge there. At the same structures, 94 r²SCAN barriers, none of them O₂'s, differed in VASP by 0.05 eV (root mean square; 4% of their mean), and the oxide ion's by 9%. Against the RPA at the same structures, 131 barriers of F, Cl, N₂ and the oxide ion differed by 8% in r²SCAN, 4% in HSE06, 5% in DD-PBE0 and 14% in HISS (root mean squares, over their mean of 1.3 eV). These defects' prefactors weren't tested, and nor was the harmonic approximation.", "lab_check": "We know of no measured barrier or rate that is surely this defect's, so these values are unchecked.", "cell": {"atoms": "In24 Ga24 Zn24 O96", "side_Å": 12.76, "film's_density_g/cm³": 5.88}, "site": "cell 4, site 108 (GaZn3), an O that was chosen at random, apart from its cell's others", "charges": [{"charge": "+1", "start": {"it_is": "a fluoride ion", "its_anions": [{"atom": "F", "its_metals_(and_how_many_O_each_has)": "Ga at 1.86 Å (3 O), Zn at 2.08 Å (3 O)", "Bader_charge_e": -0.78}]}, "search": "18 relaxations at neighbouring places, 20 NEBs and 18 saddles, some of which may be the same", "hops": [{"hop": "F moves to another place", "its_move_Å": 4.11, "its_metals": {"kept": "none", "lost": "GaZn", "gained": "GaZn"}, "from_its_site_at_the_start_and_the_end_Å": [0.2, 4.3], "an_O_ends_within_1_Å_of_where_it_was": false, "saddles_on_the_way": 2, "film's_change": {"furthest_move": "F by 4.11 Å", "move_over_0.5_Å": "1 F, 7 O, 1 Ga, 1 In and 1 Zn", "bonds_broken": "2 In–O and 1 Zn–O", "bonds_made": "1 Ga–O and 1 Zn–O"}, "saddle": {"its_unstable_mode_moves_most": "F", "its_anions": [{"atom": "F", "its_metals_(and_how_many_O_each_has)": "Ga at 1.90 Å (3 O), Zn at 2.17 Å (4 O)", "Bader_charge_e": -0.79}], "atoms_within_3.5_Å_of_the_moving_F_xyz": "F 0.00 0.00 0.00; Ga 0.36 -1.85 0.26; Zn -1.34 0.55 -1.62; O 2.19 1.09 -0.04; O -0.70 -1.39 -1.96; Ga 0.91 2.36 -0.32; O -1.01 -1.86 1.47; O -2.66 0.54 -0.16; O 1.97 -1.67 1.13; O -0.07 2.15 -1.84; Zn -2.69 -1.17 0.58; O 0.71 0.42 2.96; Ga -0.74 -0.74 2.93; In 2.54 0.30 1.91; O 0.00 3.07 1.16; Zn -0.49 2.02 2.78", "imaginary_wavenumber_cm⁻¹": 94}, "end": {"it_is": "a fluoride ion", "its_anions": [{"atom": "F", "its_metals_(and_how_many_O_each_has)": "Ga at 1.99 Å (4 O), Zn at 2.01 Å (4 O)", "Bader_charge_e": -0.8}]}, "end_over_the_start_eV": {"r²SCAN": 2.12, "HSE06": 2.11, "DD-PBE0": 2.11, "HISS": 2.18, "HSE06, relaxed": 2.08}, "barrier_eV": {"r²SCAN": 2.28, "HSE06": 2.28, "DD-PBE0": 2.29, "HISS": 2.35, "HSE06, relaxed": 2.26}, "barrier's_range_across_methods": {"eV": 0.09, "percent_of_their_mean": 4}, "zero-point_change_eV": 0.01, "rates": {"100 °C": {"prefactor_THz": 1.7, "log10_of_the_rate_per_second": {"r²SCAN": -18.6, "HSE06": -18.6, "DD-PBE0": -18.6, "HISS": -19.5, "HSE06, relaxed": -18.3}, "range_in_decades": 1.2}, "250 °C": {"prefactor_THz": 1.9, "log10_of_the_rate_per_second": {"r²SCAN": -9.7, "HSE06": -9.7, "DD-PBE0": -9.7, "HISS": -10.3, "HSE06, relaxed": -9.5}, "range_in_decades": 0.8}, "400 °C": {"prefactor_THz": 1.9, "log10_of_the_rate_per_second": {"r²SCAN": -4.8, "HSE06": -4.8, "DD-PBE0": -4.8, "HISS": -5.3, "HSE06, relaxed": -4.6}, "range_in_decades": 0.7}}}], "barriers_of_the_other_hops_that_were_found,_in_r²SCAN_at_the_lower_cutoff_eV": [2.48, 2.58, 3.46]}], "note_on_the_runs": "A run of rough relaxations has up to four, with the time of all and the steps of the longest.", "run_times": ["rough r²SCAN relaxations of a search, in our DFT code, 5 runs (168 atoms): 413 to 1,120 s each on 4 vCPUs (AMD EPYC, Intel Xeon).", "rough r²SCAN bands, with their saddles and descents, in our DFT code, 20 runs (168 atoms): 245 to 4,930 s each on 4 vCPUs (AMD EPYC, Intel Xeon).", "r²SCAN saddle search and single point, in our DFT code (168 atoms): 388 s on 8 vCPUs (AMD EPYC 9755).", "single points in HSE06, DD-PBE0, HISS, with the search for lower states, in our DFT code, 2 runs (168 atoms): 40 to 68 s each on one H100.", "HSE06 saddle search and single point, in our DFT code (168 atoms): 42 s on one H100.", "r²SCAN relaxation and single point, in our DFT code (168 atoms): 241 s on 8 vCPUs (AMD EPYC 9755).", "HSE06 relaxation and single point, in our DFT code (168 atoms): 24 s on one H100.", "the whole cell's rough r²SCAN force constants, by finite differences, in our DFT code, 2 runs (168 atoms): 203 to 224 s each on one H100."]}